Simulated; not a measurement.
{"reaction": "Rh(CH2CHCH2)3 + SiH2Cl2 → Rh(CH2CHCH2)2(SiHCl2) + CH3CHCH2", "what": "Silylation in the gas: the SiHCl2 of SiH2Cl2 takes the place of CH2CHCH2 on Rh, and that leaves with its H.", "abbreviations": {"CH2CHCH2": "allyl"}, "about": "One reaction of two uncharged molecules in the gas. The first is a precursor for atomic layer or chemical vapour deposition, a fragment of one or the product of its earlier exchanges, and the other a co-reactant, etchant, by-product or radical that it may meet. Such reactions run where doses overlap, and are only analogues of those on a surface. The reaction was listed by rule, so the same pair may react faster in another way, and its molecules may never have been made. Each is taken as a monomer, though some, such as BH3 and many of Al's, dimerise. Formulas show which atoms are joined, and no multiple bonds.", "method": {"program": "PySCF 2.15.1, in Gaussian basis sets with density fitting. Elements beyond Kr have scalar-relativistic core potentials, and lighter ones no relativity.", "search": "The learned potential OrbMol-v2 searched each molecule's shapes, conformers and spins. It sought the path from random guesses with the bonds half made, and by drawing the free molecules together, and followed each saddle down on both sides. Isomers of one complex are taken to interconvert freely.", "structures": "The lowest few forms of each molecule and the lowest path's saddles were relaxed in ωB97X-D3(BJ), in def2-TZVP with def2-SVP on C and H. So were that path's intermediates, and the reactants' complex and the deepest one where the potential binds them by over 34 kJ/mol, in one whole spin. That functional also gave the harmonic vibrations (by finite differences), the dipoles, the Mayer bond orders and the Hirshfeld charges, whose free atoms are spherical, spin-restricted Hartree–Fock ones.", "energies": "Single points on those structures in def2-TZVPD, with no counterpoise correction. ωB97M-V is the main method, and each molecule has the spin that is lowest in it. Open shells are unrestricted, and so is a singlet saddle, pair's complex or molecule with a partly filled d shell, where ωB97X-D3(BJ) finds that lower. Those states were tested for stability only in that functional, from which the others start. The d⁰ molecules of Cr, Ru and Os were tested too, unless a doubt says otherwise, but are taken as open shells only where all four functionals prefer that by 8 kJ/mol or more, since exact exchange favours it. Other singlet molecules are restricted and untested. r²SCAN has no exact exchange, and usually puts barriers too low. Spin–orbit coupling is left out, but for the levels of free O, OH and halogen atoms, which are from separate first-order PBE0 runs in our DFT code.", "thermal_terms": "Ideal gases at 1 bar, of rigid rotors with unscaled harmonic vibrations, each in one conformer. The entropy of modes under about 100 cm⁻¹ is damped by Grimme's formula. All the methods share these terms.", "rates": "Transition-state theory from the free reactants over each saddle, with Eckart's tunnelling. That is in series with their meeting, as hard spheres 5 Å across, and with the products' parting, by detailed balance with such a meeting (or for a single product, with its falling apart at kT/h). They're forward rates, in the limit of high pressure, with any complex in a steady state. An error of 10 kJ/mol changes one eightfold at 300 °C. The shared entropies' error can be tenfold too, and isn't in the spread."}, "known_errors": ["Against measurements on small molecules, ωB97M-V missed three of our five marks. Its reaction enthalpies are off by 7 kJ/mol on average (8%) in 27 cases with no transition metal, which passed, and by 20 (24%) in 14 with one, which missed. Its 16 rates of abstraction are off threefold on average, which passed. Its 12 other rates are off twentyfold, and their changes between like cases by 106%, which missed. The worst are its only two of transition metals: Ti(NMe2)4 with NH3 is ten million times too slow, for no known reason, and Fe(CO)4 with H2, which changes spin, 20,000 times too fast. Its 20 activation energies are off by 7 kJ/mol (42%), which missed. In that order CCSD(T), which lacks that Ti case, is off by 6%, 16%, elevenfold, eightfold and 21%. Four more cases have no calculated rate. Nearly all the rates are of silanes and germanes, and none is of Mo, W, Ru, Rh or Ir, nor of an exchange between centres, a silylation, an addition to an oxo or a transfer of O.", "In 47 random cases with a rate, most of them small, a separate search from other random starts gave one over ten times higher in 1 (2%), by 300,000 times, and over ten times lower in 2.", "DFT refines only the potential's lowest saddle for a stage, unless that fails. "], "molecules": {"Rh(CH2CHCH2)3": {"spin": "singlet", "reacting_bonds": ["Rh–C 2.13 Å, order 0.49; summed over that group's 3 donor atoms, 1.77"], "charges_e": ["Rh +0.39"], "dipole_D": 0.42, "symmetry_number": 1}, "SiH2Cl2": {"spin": "singlet", "reacting_bonds": ["H–Si 1.47 Å, order 0.94"], "dipole_D": 1.23, "symmetry_number": 2}, "Rh(CH2CHCH2)2(SiHCl2)": {"spin": "singlet", "reacting_bonds": ["Rh–Si 2.25 Å, order 0.93"], "charges_e": ["Rh +0.23"], "dipole_D": 4.41, "symmetry_number": 1}, "CH3CHCH2": {"spin": "singlet", "reacting_bonds": ["H–C 1.10 Å, order 0.96"], "dipole_D": 0.39, "symmetry_number": 1}}, "reaction_enthalpy_at_298_K_kJ_mol": {"ωB97M-V": -82.5, "PW6B95-D3(BJ)": -86.3, "PBE0-D3(BJ)": -83.7, "r²SCAN-D4": -68.5, "range": "17.8 kJ/mol, 22% of their mean size", "signs": "agree"}, "of_which_zero_point_kJ_mol": 3.0, "reaction_entropy_at_298_K_J_mol_K": 19.3, "ωB97M-V_reaction_free_energy_at_1_bar_kJ_mol": {"100 °C": -89.2, "200 °C": -90.4, "300 °C": -91.4, "400 °C": -92.3}, "paths": [{"whole_spin": "singlet", "tries": 240, "path": "The lowest found. A lower one may exist.", "stages": [{"imaginary_mode_cm-1": "815i", "enthalpy_over_the_free_reactants_at_298_K_kJ_mol": {"ωB97M-V": 29.9, "PW6B95-D3(BJ)": 32.5, "PBE0-D3(BJ)": 18.9, "r²SCAN-D4": 27.0, "range": "13.6 kJ/mol, 50% of their mean size", "signs": "agree"}, "of_which_zero_point_kJ_mol": 0.4, "entropy_at_298_K_J_mol_K": -172.3, "parting": ["Rh–C 2.23 Å, order 0.66; summed over that group's 3 donor atoms, 0.69", "H–Si 1.99 Å, order 0.26"], "forming": ["Rh–Si 2.29 Å, order 0.78", "H–C 1.69 Å, order 0.24"], "other_bonds_between_the_two": ["Rh–H 1.57 Å, order 0.50", "C–Si 2.84 Å, order 0.14"], "charge_on_the_first_reactants_atoms_e": 0.17, "structure_Å": "Rh 0.00 0.00 0.00; C 0.29 3.01 2.72; H 1.38 3.09 2.63; H -0.25 3.92 3.00; C -0.34 1.85 2.52; H -1.43 1.82 2.63; C 0.30 0.57 2.14; H 0.02 -0.21 2.87; H 1.40 0.63 2.15; C 0.03 -1.35 -1.76; H -0.70 -2.15 -1.63; H 0.05 -0.90 -2.76; C 1.25 -1.42 -1.03; H 2.15 -0.94 -1.43; C 1.22 -1.80 0.33; H 2.14 -1.70 0.92; H 0.51 -2.55 0.67; C 1.43 1.70 -0.52; H 2.38 1.52 -1.04; H 1.49 2.20 0.44; C 0.24 1.76 -1.27; H 0.27 1.51 -2.33; C -1.02 1.82 -0.60; H -1.11 2.43 0.30; H -1.92 1.77 -1.23; Cl -2.39 -2.77 0.39; Si -2.17 -0.75 -0.07; H -2.84 -0.61 -1.38; H -0.76 -0.45 1.30; Cl -3.47 0.21 1.24"}], "lowest_complexes_found": [{"what": "the products' complex", "enthalpy_over_the_free_reactants_at_298_K_kJ_mol": {"ωB97M-V": -111.7, "PW6B95-D3(BJ)": -107.0, "PBE0-D3(BJ)": -116.2, "r²SCAN-D4": -102.7, "range": "13.5 kJ/mol, 12% of their mean size", "signs": "agree"}, "entropy_at_298_K_J_mol_K": -174.1, "parting": ["Rh–C 2.24 Å, order 0.56; summed over that group's 3 donor atoms, 1.10", "H–Si 5.47 Å, order 0.00"], "forming": ["Rh–Si 2.29 Å, order 0.86", "H–C 1.10 Å, order 0.96"], "other_bonds_between_the_two": ["C–Si 2.75 Å, order 0.14"], "charge_on_the_first_reactants_atoms_e": 0.19}]}], "rates": {"°C": [100, 200, 300, 400], "log10_rate_constant_cm3_per_molecule_and_s": {"ωB97M-V": [-19.5, -18.6, -18.0, -17.6], "PW6B95-D3(BJ)": [-19.9, -18.9, -18.3, -17.8], "PBE0-D3(BJ)": [-18.0, -17.4, -17.0, -16.7], "r²SCAN-D4": [-19.1, -18.3, -17.8, -17.3], "range": [1.9, 1.5, 1.3, 1.1]}, "ωB97M-V_log10_chance_per_collision": [-10.0, -9.1, -8.5, -8.1], "ωB97M-V_limited_at_300_°C_by": "a saddle", "ωB97M-V_tunnelling_factor_at_the_highest_saddle": [1.5, 1.3, 1.2, 1.1]}, "run_times": ["search over shapes, conformers and spins, with the learned potential OrbMol-v2 (25 atoms): 241 s on 16 vCPUs (AMD EPYC).", "ωB97X-D3(BJ) relaxations and vibrations, and single points in four functionals, in PySCF, 2 runs (21 to 25 atoms): 2,402 to 3,345 s each on 8 vCPUs (AMD EPYC).", "search over shapes, conformers and spins, with the learned potential OrbMol-v2, 3 runs (5 to 21 atoms): 13 to 130 s each on 4 vCPUs (AMD EPYC, Intel Xeon).", "ωB97X-D3(BJ) relaxations and vibrations, and single points in four functionals, in PySCF, 2 runs (5 to 9 atoms): 66 to 117 s each on 4 vCPUs (AMD EPYC).", "search for a reaction's path, with the learned potential OrbMol-v2, 2 runs (30 atoms): 2,044 to 3,149 s each on 16 vCPUs (AMD EPYC).", "ωB97X-D3(BJ) saddle search and vibrations, and single points in four functionals, in PySCF (30 atoms): 3,202 s on 16 vCPUs (AMD EPYC).", "ωB97X-D3(BJ) relaxation of a complex, its vibrations, and single points in four functionals, in PySCF (30 atoms): 5,970 s on 16 vCPUs (AMD EPYC)."]}